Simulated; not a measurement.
{"material": "R-3m SrCeN₂(10-14) on I4/mmm Ba₄As₂O(001)", "family": "junctions of semiconductors and insulators", "design": {"substrate": "Ba4As2O", "film": "SrCeN2", "fit": 1}, "method": "One abrupt interface between two stoichiometric slabs in vacuum, at 0 K, with the film strained to the substrate. Indices are on the axes of each space group's standard setting. Each crystal was relaxed beforehand in r²SCAN+rVV10 in VASP. The learned potential PET-MAD ranked its faces and endings, and with D3 chose the arrangement, and but for magnetic metals and some other magnets set the film's thinning and inner displacements and each slab's far face, which DFT holds as they are. r²SCAN+rVV10 in our DFT code (PAW, 480 eV, dipole correction) relaxed up to 6 Å on each side of the interface, and the same atoms of each slab alone, for up to three pairs of endings. The values are those of the pair with the highest work of separation less the cost of its two cuts, which is the potential's less what the bare slabs gain in DFT. Band edges are those of the unstrained bulk crystals in HSE06, plus any spin–orbit shift from r²SCAN in VASP, lined up by the atoms' potentials in each slab's middle, and followed to the interface along any field there.", "check_against_measurements": {"summary": "The valence offsets were compared with published measurements on 103 pairs, whatever face was measured, and the conduction offsets on 40, many of them derived from measured gaps. They were 0.91 and 0.93 eV off (root mean square). Half of the valence offsets were within 0.38 eV, but 19 missed by over 1 eV, and the worst by 3.9 eV. Sorted afterwards, those with a face that is said to be made neutral by a partly filled plane, or with a warning of a field, did no better than predicting no change, and those with a gap of over 6 eV were about 1.2 eV off. The work and the dipole are unchecked. About a fifth of the library was added after this comparison: most of its magnets, ordered alloys and semimetals, every crystal of over 24 atoms, and those with Pr, Nd or a noble gas.", "properties": {"valence offset": {"bar": "missed, with a mean error in a change of 0.92 eV, against a bar of 0.35 and 1.76 for predicting no change", "least_change_taken_as_resolved": "0.95 eV"}, "conduction offset": {"bar": "missed, with a mean error in a change of 0.70 eV, against a bar of 0.35 and 1.42 for predicting no change", "least_change_taken_as_resolved": "0.95 eV"}}}, "known_limit": "Our DFT code often warns that a k-mesh, which is shifted off Γ, lacks the crystal's symmetry. For 107 bulk crystals with that warning, the HSE06 gaps were within 0.1 eV of VASP's. Its effect on the slabs is untested.", "warnings": ["Nothing tests how far the two crystals would react in time, or whether this interface could be grown. Other faces, endings or oxygen contents can give very different values."], "substrate": {"formula": "Ba4As2O", "space_group": "I4/mmm", "lattice_lengths_A": [5.136, 5.136, 17.242], "face": "(001)", "cells_in_the_ending": 1, "outer_planes_before_relaxing": "Ba, As at 0.7 Å", "on_the_relaxed_bare_face": "each element's outermost atom lies at a depth of 0.0 Å for Ba, 0.6 Å for As and 2.5 Å for O", "hse06_gap_eV": 1.13, "r2scan_rvv10_gap_without_spin_orbit_coupling_eV": 0.94, "spin_orbit_coupling_included": true, "bare_ionisation_energy_eV": 3.38, "bare_electron_affinity_eV": 2.24}, "film": {"formula": "SrCeN2", "space_group": "R-3m", "lattice_lengths_A": [3.631, 3.631, 17.903], "face": "(10-14)", "cells_in_the_ending": 1, "outer_planes_before_relaxing": "SrCeN₂, SrCeN₂ at 2.7 Å", "on_the_relaxed_bare_face": "each element's outermost atom lies at a depth of 0.0 Å for Sr, 0.1 Å for N and 0.1 Å for Ce", "note": "The lattice lengths are the unstrained crystal's, and the bare levels the strained film's.", "hse06_gap_eV": 1.97, "r2scan_rvv10_gap_without_spin_orbit_coupling_eV": 1.41, "spin_orbit_coupling_included": true, "bare_ionisation_energy_eV": 3.5, "bare_electron_affinity_eV": 1.53}, "fit": "2 cells of SrCeN₂(10-14) on 2 of Ba₄As₂O(001), with [20-2-1] along [1-10], in 52.8 Å² and 114 atoms; the film is strained by +0.0% and −0.4% in the plane and +0.3% along its normal", "values": {"valence_offset_eV": -0.51, "conduction_offset_eV": 0.33, "work_of_separation_J_per_m2": 0.58, "shortest_distance_across_A": 2.7, "interface_dipole_eV": -0.39, "alignment": "straddling (type I), with the lower conduction edge in Ba₄As₂O and the higher valence edge in Ba₄As₂O"}, "standard_errors": {}, "definitions": {"valence_offset_eV": "The film's valence edge less the substrate's.", "conduction_offset_eV": "The film's conduction edge less the substrate's.", "work_of_separation_J_per_m2": "The energy to part the interface into two relaxed slabs, with the film still strained.", "shortest_distance_across_A": "The shortest distance between an atom of the substrate and one of the film.", "interface_dipole_eV": "How far joining raises the film's levels against the substrate's, from where a common vacuum level puts them."}, "search": ["the learned potential PET-MAD, with D3's dispersion, relaxed 32 placings, and has a work of separation of 0.69 J/m² for this one", "Ba₄As₂O ends, before relaxing and in one cell of its face, in Ba, As at 0.7 Å", "SrCeN₂ ends, before relaxing and in one cell of its face, in SrCeN₂, SrCeN₂ at 2.7 Å"], "other_endings": [], "bonding": "shortest distance across 2.70 Å (N–Ba, the film's atom first); contacts within 1.17 times their covalent radii and 0.7 Å of both atoms' shortest: N–Ba 3.8 per nm² at 2.70–2.93 Å, Sr–As 1.9 per nm² at 3.67 Å", "structure": {"cell_A": [[5.136, 5.136, 0.0], [-5.136, 5.136, 0.0], [0.0, 0.0, 60.48]], "symbols": "Ba As Ba Ba O As Ba Ba As Ba Ba O As Ba Ba As Ba Ba O As Ba Ba As Ba Ba O As Ba Ba As Ba Ba O As Ba Ba As Ba Ba O As Ba N Sr Ce N N Sr Ce N N Sr Ce N N Sr Ce N N Sr Ce N N Sr Ce N N Sr Ce N N Sr Ce N N Sr Ce N N Sr Ce N N Sr Ce N N Sr Ce N N Sr Ce N N Sr Ce N N Sr Ce N N Sr Ce N N Sr Ce N N Sr Ce N", "substrate_atoms": 42, "positions_from_the_learned_potential_A": [[0.0, 0.01, 6.79], [2.56, 2.57, 7.52], [-2.57, 5.14, 9.77], [-0.0, 2.57, 9.77], [0.0, 0.0, 9.35], [2.57, 2.57, 12.26], [0.0, 0.0, 12.94], [2.57, 2.57, 15.52], [0.0, 0.0, 16.2], [0.0, 2.57, 18.54], [-2.57, 5.14, 18.54], [2.57, 2.57, 18.54], [0.0, 0.0, 20.88], [2.57, 2.57, 21.56], [0.0, 0.0, 24.14], [2.57, 2.57, 24.82], [-2.54, 5.41, 27.1], [-0.23, 2.54, 27.09], [-5.09, 5.12, 27.45], [-2.38, 7.63, 29.69], [0.06, 0.21, 30.11], [0.0, 5.15, 6.79], [2.56, 7.7, 7.52], [2.57, 5.14, 9.77], [-0.0, 7.71, 9.77], [0.0, 5.14, 9.35], [-2.57, 2.57, 12.26], [0.0, 5.14, 12.94], [-2.57, 2.57, 15.52], [0.0, 5.14, 16.2], [0.0, 7.7, 18.54], [2.57, 5.14, 18.54], [-2.57, 2.57, 18.54], [0.0, 5.14, 20.88], [-2.57, 2.57, 21.56], [0.0, 5.14, 24.14], [-2.57, 2.57, 24.82], [2.59, 4.81, 27.35], [0.36, 7.66, 27.41], [-0.01, 5.08, 27.33], [2.69, 7.54, 29.75], [-0.36, 4.92, 30.13], [4.72, 5.35, 53.57], [-0.61, 7.72, 53.69], [-3.21, 5.13, 53.54], [1.81, 2.44, 53.37], [-3.06, 5.27, 51.23], [4.5, 5.13, 51.03], [1.95, 2.59, 51.07], [-0.78, 7.57, 50.93], [2.07, 2.72, 48.63], [-3.2, 5.14, 48.48], [-0.64, 7.71, 48.49], [4.36, 4.99, 48.33], [-0.51, 7.85, 46.05], [1.92, 2.56, 45.9], [4.49, 5.13, 45.9], [-3.35, 4.97, 45.75], [4.61, 5.27, 43.47], [-0.66, 7.68, 43.32], [-3.22, 5.12, 43.32], [1.77, 2.4, 43.17], [-3.1, 5.26, 40.89], [4.47, 5.1, 40.74], [1.9, 2.54, 40.74], [-0.81, 7.52, 40.59], [2.02, 2.68, 38.31], [-3.25, 5.09, 38.15], [-0.68, 7.66, 38.16], [4.32, 4.94, 38.01], [-0.56, 7.81, 35.75], [1.88, 2.53, 35.62], [4.43, 5.06, 35.56], [-3.37, 4.97, 35.41], [4.61, 5.17, 33.14], [1.96, 5.08, 32.89], [-0.69, 2.52, 33.07], [1.57, 2.27, 33.17], [2.15, 7.92, 53.57], [1.95, 5.15, 53.69], [-0.64, 2.56, 53.54], [-0.76, 5.01, 53.37], [-0.5, 2.7, 51.23], [1.93, 7.7, 51.03], [-0.62, 5.16, 51.07], [1.79, 5.0, 50.93], [-0.5, 5.29, 48.63], [-0.64, 2.57, 48.48], [1.93, 5.14, 48.49], [1.79, 7.55, 48.33], [2.06, 5.28, 46.05], [-0.65, 5.13, 45.9], [1.92, 7.69, 45.9], [-0.78, 2.41, 45.75], [2.04, 7.84, 43.47], [1.91, 5.11, 43.32], [-0.66, 2.55, 43.32], [-0.79, 4.96, 43.17], [-0.53, 2.69, 40.89], [1.9, 7.67, 40.74], [-0.67, 5.1, 40.74], [1.76, 4.95, 40.59], [-0.54, 5.25, 38.31], [-0.68, 2.52, 38.15], [1.89, 5.09, 38.16], [1.75, 7.51, 38.01], [2.06, 5.21, 35.72], [-0.64, 5.11, 35.55], [1.88, 7.65, 35.59], [-0.83, 2.36, 35.42], [2.01, 7.84, 33.39], [-0.73, 7.66, 32.82], [-3.23, 5.1, 33.14], [-0.78, 4.89, 32.89]], "relaxed_positions_A": [[0.0, 0.01, 6.79], [2.56, 2.57, 7.52], [-2.57, 5.14, 9.77], [-0.0, 2.57, 9.77], [0.0, 0.0, 9.35], [2.57, 2.57, 12.26], [0.0, 0.0, 12.94], [2.57, 2.57, 15.52], [0.0, 0.0, 16.2], [0.0, 2.57, 18.54], [-2.57, 5.14, 18.54], [2.57, 2.57, 18.54], [0.0, 0.0, 20.88], [2.57, 2.57, 21.56], [0.0, 0.0, 24.14], [2.57, 2.57, 24.82], [-2.57, 5.37, 27.08], [-0.21, 2.56, 27.07], [-5.15, 5.12, 27.19], [-2.44, 7.66, 29.6], [-0.06, 0.14, 30.07], [0.0, 5.15, 6.79], [2.56, 7.7, 7.52], [2.57, 5.14, 9.77], [-0.0, 7.71, 9.77], [0.0, 5.14, 9.35], [-2.57, 2.57, 12.26], [0.0, 5.14, 12.94], [-2.57, 2.57, 15.52], [0.0, 5.14, 16.2], [0.0, 7.7, 18.54], [2.57, 5.14, 18.54], [-2.57, 2.57, 18.54], [0.0, 5.14, 20.88], [-2.57, 2.57, 21.56], [0.0, 5.14, 24.14], [-2.57, 2.57, 24.82], [2.55, 4.88, 27.24], [0.26, 7.68, 27.3], [-0.03, 5.11, 27.01], [2.63, 7.59, 29.7], [-0.35, 4.96, 30.12], [4.82, 5.36, 53.55], [-0.52, 7.73, 53.67], [-3.11, 5.14, 53.51], [1.91, 2.45, 53.35], [-2.97, 5.28, 51.2], [4.6, 5.14, 51.0], [2.05, 2.6, 51.05], [-0.68, 7.57, 50.9], [2.16, 2.73, 48.61], [-3.11, 5.14, 48.46], [-0.54, 7.71, 48.46], [4.46, 4.99, 48.31], [-0.42, 7.85, 46.03], [2.02, 2.57, 45.88], [4.59, 5.13, 45.88], [-3.26, 4.98, 45.73], [4.71, 5.28, 43.45], [-0.56, 7.69, 43.29], [-3.13, 5.12, 43.3], [1.87, 2.4, 43.15], [-3.01, 5.26, 40.86], [4.56, 5.11, 40.71], [2.0, 2.54, 40.72], [-0.71, 7.53, 40.56], [2.12, 2.69, 38.28], [-3.15, 5.1, 38.13], [-0.58, 7.67, 38.13], [4.42, 4.95, 37.98], [-0.49, 7.84, 35.71], [1.97, 2.53, 35.6], [4.51, 5.06, 35.56], [-3.29, 4.97, 35.37], [4.72, 5.2, 32.97], [2.04, 5.1, 32.85], [-0.6, 2.51, 33.07], [1.66, 2.26, 33.16], [2.25, 7.93, 53.55], [2.05, 5.16, 53.67], [-0.55, 2.57, 53.51], [-0.66, 5.02, 53.35], [-0.4, 2.71, 51.2], [2.03, 7.71, 51.0], [-0.52, 5.17, 51.05], [1.89, 5.01, 50.9], [-0.41, 5.3, 48.61], [-0.54, 2.58, 48.46], [2.03, 5.15, 48.46], [1.89, 7.56, 48.31], [2.15, 5.29, 46.03], [-0.55, 5.13, 45.88], [2.02, 7.7, 45.88], [-0.69, 2.41, 45.73], [2.14, 7.84, 43.45], [2.01, 5.12, 43.29], [-0.56, 2.56, 43.3], [-0.7, 4.97, 43.15], [-0.44, 2.7, 40.86], [1.99, 7.68, 40.71], [-0.57, 5.11, 40.72], [1.86, 4.96, 40.56], [-0.45, 5.25, 38.28], [-0.58, 2.53, 38.13], [1.99, 5.1, 38.13], [1.85, 7.52, 37.98], [2.16, 5.21, 35.68], [-0.55, 5.12, 35.51], [1.97, 7.66, 35.56], [-0.73, 2.37, 35.38], [2.1, 7.84, 33.37], [-0.63, 7.66, 32.79], [-3.16, 5.11, 33.09], [-0.68, 4.93, 32.8]], "largest_force_eV_per_A": 0.055}, "run_times": ["structure search with the learned potential PET-MAD and D3 (114 atoms): 122 s on 16 vCPUs (Intel Xeon).", "r²SCAN+rVV10 potentials and edges of a bulk crystal in our DFT code (7 atoms): 6 s on 16 vCPUs (AMD EPYC).", "HSE06 band edges of a bulk crystal in our DFT code (7 atoms): 10 s on 16 vCPUs (AMD EPYC).", "r²SCAN+rVV10 potentials and edges of a bulk crystal in our DFT code (4 atoms): 7 s on 16 vCPUs (AMD EPYC).", "HSE06 band edges of a bulk crystal in our DFT code (4 atoms): 21 s on 16 vCPUs (AMD EPYC).", "r²SCAN+rVV10 relaxation of a slab in our DFT code, 3 runs (72 to 114 atoms): 507 to 4,624 s each on 16 vCPUs (AMD EPYC, Intel Xeon).", "r²SCAN+rVV10 single point of a slab in our DFT code, 2 runs (72 to 114 atoms): 447 to 5,650 s each on 16 vCPUs (AMD EPYC).", "r²SCAN+rVV10 relaxation of a slab in our DFT code (42 atoms): 32 s on 16 vCPUs (AMD EPYC).", "r²SCAN+rVV10 single point of a slab in our DFT code (42 atoms): 32 s on 16 vCPUs (AMD EPYC)."]}